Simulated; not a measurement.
{"formula": "Ba4MgGe2N6", "space_group": "Fddd", "property": "infrared spectrum", "method": {"name": "r²SCAN, from the harmonic vibrations at Γ and the Born charges", "program": "dft", "known_error": "In our tests of r²SCAN on 200 measured infrared and Raman lines of 41 crystals, half of the frequencies were within 1.6% and nine in ten within 7%, soft ones worst, but no intensity was compared with a measurement."}, "notes": ["By symmetry, the optical modes are 7Ag + 10B1g + 11B2g + 11B3g, seen in Raman spectra alone; 9B1u + 10B2u + 10B3u, seen in infrared spectra alone; and 7Au, seen in neither.", "Only a few kinds of bond are examined in naming a mode's motion, so it may also stretch others.", "The lines are at their harmonic, transverse frequencies. Stability away from Γ wasn't calculated. Intensities are areas, averaged over directions and for a mole of the formula as it's written. A relative one has the largest as 100, and is null where symmetry forbids the line. Brackets give the direction of the field that is absorbed. Only the main shares of the kinetic energy are given.", "The remaining notes are on the crystal's structure and ground state.", "The gap in r²SCAN is typically 20 to 30% too narrow, by our tests."], "caution": "Some of these results are doubtful; see the notes after them.", "values": {"infrared_active_lines": 29, "strongest_line_cm-1": 386, "its_intensity_km_per_mol": 2689, "total_intensity_km_per_mol": 13038, "highest_polar_longitudinal_frequency_cm-1": 754, "lines": [{"frequency_cm-1": 27, "symmetry": "B3u (∥ a)", "relative_intensity": 4, "raman_active": false, "kinetic_energy": "Ba 79%"}, {"frequency_cm-1": 31, "symmetry": "B2u (∥ b)", "relative_intensity": 0, "raman_active": false, "kinetic_energy": "Ba 99%"}, {"frequency_cm-1": 45, "symmetry": "B3g", "relative_intensity": null, "raman_active": true, "kinetic_energy": "Ba 63%, N 21%"}, {"frequency_cm-1": 64, "symmetry": "B2g", "relative_intensity": null, "raman_active": true, "kinetic_energy": "Ba 99%"}, {"frequency_cm-1": 66, "symmetry": "B2u (∥ b)", "relative_intensity": 0, "raman_active": false, "kinetic_energy": "Ba 99%"}, {"frequency_cm-1": 71, "symmetry": "B3u (∥ a)", "relative_intensity": 0, "raman_active": false, "kinetic_energy": "Ba 98%"}, {"frequency_cm-1": 73, "symmetry": "B1g", "relative_intensity": null, "raman_active": true, "kinetic_energy": "Ba 94%"}, {"frequency_cm-1": 75, "symmetry": "B3g", "relative_intensity": null, "raman_active": true, "kinetic_energy": "Ba 89%"}, {"frequency_cm-1": 78, "symmetry": "Ag", "relative_intensity": null, "raman_active": true, "kinetic_energy": "Ba 99%"}, {"frequency_cm-1": 82, "symmetry": "B2g", "relative_intensity": null, "raman_active": true, "kinetic_energy": "Ba 97%"}, {"frequency_cm-1": 83, "symmetry": "Au", "relative_intensity": null, "raman_active": false, "kinetic_energy": "Ba 99%"}, {"frequency_cm-1": 86, "symmetry": "B2g", "relative_intensity": null, "raman_active": true, "kinetic_energy": "Ba 39%, Ge 38%, N 18%", "motion": "shifts Ge₂N₆ groups"}, {"frequency_cm-1": 89, "symmetry": "B3u (∥ a)", "relative_intensity": 9, "raman_active": false, "kinetic_energy": "Ba 54%, Ge 25%, N 18%"}, {"frequency_cm-1": 90, "symmetry": "B1u (∥ c)", "relative_intensity": 6, "raman_active": false, "kinetic_energy": "Ba 80%"}, {"frequency_cm-1": 91, "symmetry": "B3g", "relative_intensity": null, "raman_active": true, "kinetic_energy": "Ba 69%, N 28%"}, {"frequency_cm-1": 103, "symmetry": "B3g", "relative_intensity": null, "raman_active": true, "kinetic_energy": "Ba 40%, Ge 37%, N 16%"}, {"frequency_cm-1": 103, "symmetry": "B1g", "relative_intensity": null, "raman_active": true, "kinetic_energy": "Ba 88%"}, {"frequency_cm-1": 110, "symmetry": "B3u (∥ a)", "relative_intensity": 5, "raman_active": false, "kinetic_energy": "N 47%, Ba 40%"}, {"frequency_cm-1": 113, "symmetry": "B2g", "relative_intensity": null, "raman_active": true, "kinetic_energy": "Ba 87%"}, {"frequency_cm-1": 117, "symmetry": "B2u (∥ b)", "relative_intensity": 4, "raman_active": false, "kinetic_energy": "Ba 72%, Ge 21%"}, {"frequency_cm-1": 122, "symmetry": "Ag", "relative_intensity": null, "raman_active": true, "kinetic_energy": "Ba 100%"}, {"frequency_cm-1": 123, "symmetry": "B3g", "relative_intensity": null, "raman_active": true, "kinetic_energy": "Ba 95%"}, {"frequency_cm-1": 130, "symmetry": "B2u (∥ b)", "relative_intensity": 24, "raman_active": false, "kinetic_energy": "Ba 48%, Ge 27%, N 20%"}, {"frequency_cm-1": 133, "symmetry": "B1u (∥ c)", "relative_intensity": 28, "raman_active": false, "kinetic_energy": "N 35%, Ba 33%, Ge 31%"}, {"frequency_cm-1": 136, "symmetry": "Au", "relative_intensity": null, "raman_active": false, "kinetic_energy": "Ba 99%"}, {"frequency_cm-1": 145, "symmetry": "B2g", "relative_intensity": null, "raman_active": true, "kinetic_energy": "Ba 64%, Ge 17%, N 16%"}, {"frequency_cm-1": 146, "symmetry": "B3u (∥ a)", "relative_intensity": 0, "raman_active": false, "kinetic_energy": "Ba 59%, N 41%"}, {"frequency_cm-1": 156, "symmetry": "B1g", "relative_intensity": null, "raman_active": true, "kinetic_energy": "Ge 60%, N 33%", "motion": "turns Ge₂N₆ groups"}, {"frequency_cm-1": 161, "symmetry": "B1u (∥ c)", "relative_intensity": 0, "raman_active": false, "kinetic_energy": "Ge 61%, N 29%", "motion": "turns Ge₂N₆ groups"}, {"frequency_cm-1": 162, "symmetry": "B3g", "relative_intensity": null, "raman_active": true, "kinetic_energy": "N 57%, Ba 42%", "motion": "turns Ge₂N₆ groups"}, {"frequency_cm-1": 168, "symmetry": "B2u (∥ b)", "relative_intensity": 0, "raman_active": false, "kinetic_energy": "N 46%, Ge 45%", "motion": "turns Ge₂N₆ groups"}, {"frequency_cm-1": 169, "symmetry": "B2g", "relative_intensity": null, "raman_active": true, "kinetic_energy": "N 46%, Ge 46%", "motion": "turns Ge₂N₆ groups"}, {"frequency_cm-1": 169, "symmetry": "B1g", "relative_intensity": null, "raman_active": true, "kinetic_energy": "Ge 52%, N 44%"}, {"frequency_cm-1": 209, "symmetry": "B2g", "relative_intensity": null, "raman_active": true, "kinetic_energy": "Mg 70%, N 16%"}, {"frequency_cm-1": 212, "symmetry": "B2u (∥ b)", "relative_intensity": 0, "raman_active": false, "kinetic_energy": "Mg 70%, N 16%"}, {"frequency_cm-1": 219, "symmetry": "B1g", "relative_intensity": null, "raman_active": true, "kinetic_energy": "N 60%, Mg 20%", "motion": "bends Ge₂N₆ groups"}, {"frequency_cm-1": 248, "symmetry": "B1u (∥ c)", "relative_intensity": 2, "raman_active": false, "kinetic_energy": "Mg 52%, N 42%"}, {"frequency_cm-1": 266, "symmetry": "B3u (∥ a)", "relative_intensity": 0, "raman_active": false, "kinetic_energy": "N 98%", "motion": "bends Ge₂N₆ groups"}, {"frequency_cm-1": 267, "symmetry": "Ag", "relative_intensity": null, "raman_active": true, "kinetic_energy": "N 94%", "motion": "bends Ge₂N₆ groups"}, {"frequency_cm-1": 273, "symmetry": "B3g", "relative_intensity": null, "raman_active": true, "kinetic_energy": "N 99%", "motion": "bends Ge₂N₆ groups"}, {"frequency_cm-1": 274, "symmetry": "Au", "relative_intensity": null, "raman_active": false, "kinetic_energy": "N 100%", "motion": "bends Ge₂N₆ groups"}, {"frequency_cm-1": 276, "symmetry": "B1g", "relative_intensity": null, "raman_active": true, "kinetic_energy": "Mg 61%, N 20%, Ge 17%", "motion": "stretches Mg–N"}, {"frequency_cm-1": 285, "symmetry": "B1u (∥ c)", "relative_intensity": 0, "raman_active": false, "kinetic_energy": "N 49%, Mg 30%, Ge 19%", "motion": "bends Ge₂N₆ groups"}, {"frequency_cm-1": 297, "symmetry": "B2g", "relative_intensity": null, "raman_active": true, "kinetic_energy": "N 65%, Ge 32%", "motion": "bends Ge₂N₆ groups"}, {"frequency_cm-1": 298, "symmetry": "B2u (∥ b)", "relative_intensity": 0, "raman_active": false, "kinetic_energy": "N 64%, Ge 34%", "motion": "bends Ge₂N₆ groups"}, {"frequency_cm-1": 309, "symmetry": "Au", "relative_intensity": null, "raman_active": false, "kinetic_energy": "Ge 80%, N 19%", "motion": "bends Ge₂N₆ groups"}, {"frequency_cm-1": 311, "symmetry": "Ag", "relative_intensity": null, "raman_active": true, "kinetic_energy": "Ge 75%, N 24%", "motion": "bends Ge₂N₆ groups"}, {"frequency_cm-1": 316, "symmetry": "B1u (∥ c)", "relative_intensity": 0, "raman_active": false, "kinetic_energy": "N 72%, Ge 27%", "motion": "bends Ge₂N₆ groups"}, {"frequency_cm-1": 316, "symmetry": "B1g", "relative_intensity": null, "raman_active": true, "kinetic_energy": "N 71%, Ge 26%", "motion": "bends Ge₂N₆ groups"}, {"frequency_cm-1": 348, "symmetry": "B2u (∥ b)", "relative_intensity": 29, "raman_active": false, "kinetic_energy": "N 73%, Mg 21%", "motion": "bends Ge₂N₆ groups"}, {"frequency_cm-1": 353, "symmetry": "B2g", "relative_intensity": null, "raman_active": true, "kinetic_energy": "N 73%, Mg 21%", "motion": "bends Ge₂N₆ groups"}, {"frequency_cm-1": 358, "symmetry": "B3g", "relative_intensity": null, "raman_active": true, "kinetic_energy": "Mg 71%, N 15%"}, {"frequency_cm-1": 359, "symmetry": "B3u (∥ a)", "relative_intensity": 7, "raman_active": false, "kinetic_energy": "Mg 78%"}, {"frequency_cm-1": 386, "symmetry": "B3u (∥ a)", "relative_intensity": 100, "raman_active": false, "kinetic_energy": "N 79%", "motion": "bends Ge₂N₆ groups"}, {"frequency_cm-1": 388, "symmetry": "B3g", "relative_intensity": null, "raman_active": true, "kinetic_energy": "N 77%, Mg 15%", "motion": "bends Ge₂N₆ groups"}, {"frequency_cm-1": 389, "symmetry": "B1u (∥ c)", "relative_intensity": 40, "raman_active": false, "kinetic_energy": "N 68%, Ge 20%", "motion": "bends Ge₂N₆ groups"}, {"frequency_cm-1": 441, "symmetry": "B1g", "relative_intensity": null, "raman_active": true, "kinetic_energy": "N 86%", "motion": "bends Ge₂N₆ groups"}, {"frequency_cm-1": 472, "symmetry": "Au", "relative_intensity": null, "raman_active": false, "kinetic_energy": "N 90%", "motion": "bends Ge₂N₆ groups"}, {"frequency_cm-1": 477, "symmetry": "Ag", "relative_intensity": null, "raman_active": true, "kinetic_energy": "N 92%", "motion": "bends Ge₂N₆ groups"}, {"frequency_cm-1": 513, "symmetry": "B2u (∥ b)", "relative_intensity": 50, "raman_active": false, "kinetic_energy": "N 76%, Ge 24%", "motion": "stretches Ge–N"}, {"frequency_cm-1": 514, "symmetry": "B2g", "relative_intensity": null, "raman_active": true, "kinetic_energy": "N 76%, Ge 24%", "motion": "stretches Ge–N"}, {"frequency_cm-1": 516, "symmetry": "B1u (∥ c)", "relative_intensity": 2, "raman_active": false, "kinetic_energy": "N 97%", "motion": "stretches Ge–N antisymmetrically"}, {"frequency_cm-1": 516, "symmetry": "B1g", "relative_intensity": null, "raman_active": true, "kinetic_energy": "N 97%", "motion": "stretches Ge–N antisymmetrically"}, {"frequency_cm-1": 533, "symmetry": "B3u (∥ a)", "relative_intensity": 58, "raman_active": false, "kinetic_energy": "N 81%, Ge 16%", "motion": "stretches Ge–N"}, {"frequency_cm-1": 538, "symmetry": "B3g", "relative_intensity": null, "raman_active": true, "kinetic_energy": "N 82%, Ge 15%", "motion": "stretches Ge–N"}, {"frequency_cm-1": 599, "symmetry": "Ag", "relative_intensity": null, "raman_active": true, "kinetic_energy": "N 96%", "motion": "stretches Ge–N symmetrically"}, {"frequency_cm-1": 607, "symmetry": "Au", "relative_intensity": null, "raman_active": false, "kinetic_energy": "N 97%", "motion": "stretches Ge–N symmetrically"}, {"frequency_cm-1": 638, "symmetry": "B2g", "relative_intensity": null, "raman_active": true, "kinetic_energy": "N 86%", "motion": "stretches Ge–N antisymmetrically"}, {"frequency_cm-1": 639, "symmetry": "B2u (∥ b)", "relative_intensity": 0, "raman_active": false, "kinetic_energy": "N 86%", "motion": "stretches Ge–N antisymmetrically"}, {"frequency_cm-1": 684, "symmetry": "B1u (∥ c)", "relative_intensity": 83, "raman_active": false, "kinetic_energy": "N 87%", "motion": "stretches Ge–N antisymmetrically"}, {"frequency_cm-1": 696, "symmetry": "B3g", "relative_intensity": null, "raman_active": true, "kinetic_energy": "N 98%", "motion": "stretches Ge–N symmetrically"}, {"frequency_cm-1": 697, "symmetry": "B3u (∥ a)", "relative_intensity": 29, "raman_active": false, "kinetic_energy": "N 98%", "motion": "stretches Ge–N symmetrically"}, {"frequency_cm-1": 727, "symmetry": "B1g", "relative_intensity": null, "raman_active": true, "kinetic_energy": "N 86%", "motion": "stretches Ge–N antisymmetrically"}, {"frequency_cm-1": 728, "symmetry": "Ag", "relative_intensity": null, "raman_active": true, "kinetic_energy": "N 94%", "motion": "stretches Ge–N symmetrically"}, {"frequency_cm-1": 748, "symmetry": "Au", "relative_intensity": null, "raman_active": false, "kinetic_energy": "N 94%", "motion": "stretches Ge–N symmetrically"}]}, "structure": {"origin_choice": 2, "cell": {"a": 8.175, "b": 11.362, "c": 20.719}, "sites": [["Ba", "16g", 0.125, 0.125, 0.2936], ["Ba", "16g", 0.125, 0.125, 0.4761], ["Mg", "8a", 0.125, 0.125, 0.125], ["Ge", "16e", 0.4624, 0.125, 0.125], ["N", "16f", 0.125, 0.5011, 0.125], ["N", "32h", 0.0759, 0.3677, 0.4457]], "relaxed_in": "r²SCAN", "starting_structure": "a guess, made by putting other elements into another crystal's structure, and relaxing or resizing it with learned potentials"}, "ground_state": {"method": "r²SCAN", "program": "dft", "energy_above_hull_meV_per_atom": 0, "magnetic_order": "none"}, "notes_on_the_results": {"notes": ["The second strongest line, at 684 cm⁻¹, is 83% as strong as the strongest, so a small error could make them change places.", "The Born charges, as means over directions and each element's atoms, are 2.75 for Ba, 1.71 for Mg, 2.49 for Ge and −2.95 for N. A line's dipole needn't follow from the mean Born charges, since their principal values run from 0.80 to 2.58 for Mg, from 1.47 to 3.51 for Ge and from −3.97 to −2.30 for N."]}, "run_times": {"this_property": ["r²SCAN DFPT Γ-point phonons, permittivity and Born charges with their ground state (26 atoms, 32 k-points, further k-points of its own for the field's response): 2.8 min on 16 vCPUs (Intel Xeon).", "r²SCAN DFPT Γ-point phonons with their ground state (26 atoms, 135 k-points): 2.9 min on 16 vCPUs (Intel Xeon).", "Together these used 91 vCPU-minutes."]}}